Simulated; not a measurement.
{"formula": "Sr4GaRuO8", "space_group": "Cmmm", "property": "effective masses", "method": {"name": "r²SCAN without spin–orbit coupling or phonons, as the bare bands' conductivity masses, averaged over each edge's carriers at 300 K", "program": "The DFT code and BoltzTraP2 26.3.1", "known_error": "We have no test on magnets or on bands as narrow as its electrons' and holes', whose masses depend strongly on the functional, and whose real carriers often hop as small polarons."}, "notes": ["A carrier's mass is the harmonic mean over directions.", "The distance to the next band is the least at one k-point, among the states within 0.1 eV of the edge.", "The masses are averaged over magnetic domains.", "The moments are held in their order, which a real crystal may have lost at 300 K. Another order, even of nearly the same energy, can halve or double a heavy mass.", "The remaining notes are on the crystal's structure and ground state.", "r²SCAN can choose the wrong magnetic order, or give one to a crystal that really has none."], "caution": "Some of these results are doubtful; see the notes after them.", "structure": {"cell": {"a": 5.528, "b": 12.47, "c": 5.527}, "sites": [["Sr", "4i", 0, 0.3541, 0], ["Sr", "4j", 0, 0.1432, 0.5], ["Ga", "2a", 0, 0, 0], ["Ru", "2c", 0.5, 0, 0.5], ["O", "4i", 0, 0.1575, 0], ["O", "4j", 0, 0.3404, 0.5], ["O", "8o", 0.2532, 0, 0.254]], "relaxed_in": "r²SCAN", "starting_structure": "a guess, made by putting other elements into another crystal's structure, and relaxing or resizing it with learned potentials"}, "values": {"electron_mass_mₑ": 6.8, "electron_masses_by_direction_mₑ": {"along a": 5.8, "along c": 6.7, "along b": 8.5}, "electron_density_of_states_mass_mₑ": 5.8, "effective_density_of_conduction_states_at_300_K_per_cm3": 3.5e+20, "distance_to_the_next_conduction_band_of_its_spin_eV": 0.0, "hole_mass_mₑ": 4.6, "hole_masses_by_direction_mₑ": {"along c": 3.7, "along a": 4.1, "along b": 7.3}, "hole_density_of_states_mass_mₑ": 7.8, "effective_density_of_valence_states_at_300_K_per_cm3": 5.5e+20, "distance_to_the_next_valence_band_of_its_spin_eV": 0.0}, "ground_state": {"method": "r²SCAN", "program": "dft", "energy_above_hull_meV_per_atom": 0, "magnetic_order": "antiferromagnetic"}, "notes_on_the_results": {"notes": ["The gap of these bands, 1.47 eV, is well under HSE06's, 2.68, so their edges may be other states than the real ones, or have other shapes.", "The magnetic cell is twice as large as the crystal's primitive cell. That folds the bands, so the next band can be the same one, brought from another wavevector.", "The remaining notes are on the crystal's structure and ground state.", "Without a U, the gap in r²SCAN of a compound with moments on an open d shell can be several times too narrow.", "The ground state leaves out spin–orbit coupling, which is strong on Ru, and can change or remove the moments, and with them the order and any gap."]}, "run_times": {"this_property": ["r²SCAN single point with band energies, 5 runs (28 atoms, 128 k-points, spin-polarised): from 42 s (bands at 46 k-points) to 1.9 min (bands at 290 k-points) on 16 vCPUs (AMD EPYC), summing to 8.0 min.", "BoltzTraP2, band interpolation and Boltzmann transport (28 atoms, 14 bands, 552 irreducible k-points): 7 s on 4 vCPUs (Intel Xeon).", "Together these used 2.1 vCPU-hours."]}}